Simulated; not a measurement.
{"formula": "VAt2", "space_group": "P-3m1", "property": "relaxed structure and formation energy", "method": {"name": "r²SCAN+rVV10", "program": "our DFT code", "known_error": "On layered crystals in our tests, it missed measured formation enthalpies by 0.08 eV per atom and volumes by 1.9% on average."}, "notes": ["DFT took every step of the relaxation. No distortion of lower symmetry was looked for, except any that an order of spins or orbitals brings, so the crystal may be unstable against one.", "The values with spin–orbit coupling rest on a further run, with no atom moved and the spins started along c. All the others leave it out. In our tests on six compounds, our DFT code and VASP differed by 0.01 eV per atom on average in the coupling's effect on the formation energy.", "The hull is built from a list of measured and predicted phases of these elements, in the same method. Most of those were relaxed by a learned potential and then loosely by DFT, which in a few left the potential's cell as it was.", "Nearly all the compounds of At from which the hull is built are copies of like elements' compounds, so a missing competing phase is likelier than usual.", "Spin–orbit coupling, left out unless a result names it, is strong in At. In our r²SCAN tests it raised four astatides' formation energies by 0.2 eV per At atom, lowered KAtF₄'s by as much, and narrowed the astatides' gaps by up to 0.9 eV.", "Astatine has no stable isotope, so this crystal is radioactive.", "Its gap is called direct or indirect in the zone of the magnetic cell, which is 4 times as large as the crystal's primitive cell and folds its bands.", "Without a U, the gap in r²SCAN+rVV10 of a compound with moments on an open d shell can be several times too narrow.", "With spin–orbit coupling a gap in r²SCAN+rVV10 is usually too narrow, so it needn't be nearer the real one than the gap without.", "r²SCAN+rVV10 can choose the wrong magnetic order, or give one to a crystal that really has none."], "caution": "Some of these results are doubtful; see the notes after them.", "values": {"formation_energy_eV_per_atom": -0.582, "energy_above_hull_meV_per_atom": 0, "band_gap_eV": 1.99, "gap_is_direct": false, "least_direct_gap_eV": 2.02, "density_g_per_cm3": 7.47, "volume_Å3_per_atom": 34.9, "magnetic_order": "antiferromagnetic", "kind_of_order_is_decided_in_this_method": false, "net_moment_μB_per_formula_unit": 0.0, "formation_energy_with_spin_orbit_eV_per_atom": -0.437, "band_gap_with_spin_orbit_eV": 1.72, "dimensions_of_bonding": 2, "is_polar": false, "nearest_neighbours_Å": {"V–At": 2.94}, "neighbours": {"V": "6 At at 2.94 Å [VAt₆ octahedron]", "At": "3 V at 2.94 Å"}, "lowest_mixture_of_other_formulas": [{"formula": "V3At8", "space_group": "R-3m", "share_of_atoms": 0.917, "formation_energy_eV_per_atom": -0.492, "structure_is_by_analogy": true}, {"formula": "V", "share_of_atoms": 0.083}], "energy_above_that_mixture_meV_per_atom": -131}, "structure": {"cell": {"a": 4.177, "c": 6.929}, "sites": [["V", "1a", 0, 0, 0], ["At", "2d", "1/3", "2/3", 0.2427]], "relaxed_in": "r²SCAN+rVV10", "before_relaxation": {"source": "a guess, made by putting other elements into another crystal's structure, with its cell estimated from like compounds, by learned potentials and a fit to DFT's volumes", "space_group": "P-3m1", "cell": {"a": 4.351, "c": 7.163}, "sites": [["V", "1a", 0, 0, 0], ["At", "2d", "1/3", "2/3", 0.2262]]}}, "notes_on_the_results": {"notes": ["The lowest orders lie so close that the rougher and the final runs rank them differently, so the kind of order isn't decided.", "The strongest bonds, judged by their lengths, form layers, and the shortest contact between those is At–At at 4.30 Å.", "The formation energy is relative to bcc V and solid At₂ (a calculated form, as the solid has never been made).", "Another structure of this formula, one built by analogy in space group P6_3mc, lies 1 meV per atom above the crystal, which counts as a tie, and has nearly the same volume.", "The relaxed crystal is itself among the listed phases, one built by analogy with a form of VBr₂.", "In its magnetic order, a distortion strains the crystal by up to 0.6% and shifts atoms by up to 0.03 Å, which is averaged out in the structure that is given."]}, "run_times": {"relaxation_and_ground_state": ["Our DFT code, r²SCAN+rVV10 single point, 7 runs: from 7 s (3 atoms, 144 k-points, light settings) to 35 s (6 atoms, 72 k-points, spin-polarised, light settings) on 4 vCPUs (Intel Xeon), summing to 2.4 min.", "Our DFT code, r²SCAN+rVV10 single point, 3 runs (12 atoms, 48 k-points, spin-polarised, light settings): 16 to 35 s each on 16 vCPUs (Intel Xeon), summing to 75 s.", "Our DFT code, r²SCAN+rVV10 relaxation (3 atoms, 108 k-points, spin-polarised, 30 steps): 8.0 min on 4 vCPUs (Intel Xeon).", "Our DFT code, r²SCAN+rVV10 relaxation, 7 runs (spin-polarised): from 16 s (3 atoms, 450 k-points, 2 steps) to 11 min (12 atoms, 24 k-points, 28 steps) on 16 vCPUs (Intel Xeon), summing to 28 min.", "Our DFT code, r²SCAN+rVV10 single point with band energies, 4 runs (12 atoms, spin-polarised): from 53 s (16 k-points, bands at 15 k-points) to 2.1 min (144 k-points, bands at 78 k-points) on 16 vCPUs (Intel Xeon), summing to 5.6 min.", "Our DFT code, r²SCAN+rVV10+SOC single point with band energies, 2 runs (12 atoms, 16 k-points): 4.0 min (bands at 15 k-points) and 49 min (with a search for the band edges over many further k-points) on 16 vCPUs (Intel Xeon).", "Together these used 24 vCPU-hours."]}}